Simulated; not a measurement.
{"reaction": "Mo(CO)5 + Si2H6 → Mo(SiH3)2(CO)5", "what": "Oxidative addition in the gas: the metal inserts into the Si–SiH3 bond of Si2H6.", "about": "One reaction of two uncharged molecules in the gas. The first is a precursor for atomic layer or chemical vapour deposition, a fragment of one or the product of its earlier exchanges, and the other a co-reactant, etchant, by-product or radical that it may meet. Such reactions run where doses overlap, and are only analogues of those on a surface. The reaction was listed by rule, so the same pair may react faster in another way, and its molecules may never have been made. Each is taken as a monomer, though some, such as BH3 and many of Al's, dimerise. Formulas show which atoms are joined, and no multiple bonds.", "method": {"program": "PySCF 2.15.1, in Gaussian basis sets with density fitting. Elements beyond Kr have scalar-relativistic core potentials, and lighter ones no relativity.", "search": "The learned potential OrbMol-v2 searched each molecule's shapes, conformers and spins. It sought the path from random guesses with the bonds half made, and by drawing the free molecules together, and followed each saddle down on both sides. Isomers of one complex are taken to interconvert freely.", "structures": "The lowest few forms of each molecule and the lowest path's saddles were relaxed in ωB97X-D3(BJ), in def2-TZVP with def2-SVP on C and H. So were that path's intermediates, and the reactants' complex and the deepest one where the potential binds them by over 34 kJ/mol, in one whole spin. That functional also gave the harmonic vibrations (by finite differences), the dipoles, the Mayer bond orders and the Hirshfeld charges, whose free atoms are spherical, spin-restricted Hartree–Fock ones. A structure that is marked as repeated is ωB97X-V's instead, as are its vibrations.", "energies": "Single points on those structures in def2-TZVPD, with no counterpoise correction. ωB97M-V is the main method, and each molecule has the spin that is lowest in it. Open shells are unrestricted, and so is a singlet saddle, pair's complex or molecule with a partly filled d shell, where ωB97X-D3(BJ) finds that lower. Those states were tested for stability only in that functional, from which the others start. The d⁰ molecules of Cr, Ru and Os were tested too, unless a doubt says otherwise, but are taken as open shells only where all four functionals prefer that by 8 kJ/mol or more, since exact exchange favours it. Other singlet molecules are restricted and untested. r²SCAN has no exact exchange, and usually puts barriers too low. Spin–orbit coupling is left out, but for the levels of free O, OH and halogen atoms, which are from separate first-order PBE0 runs in our DFT code.", "thermal_terms": "Ideal gases at 1 bar, of rigid rotors with unscaled harmonic vibrations, each in one conformer. The entropy of modes under about 100 cm⁻¹ is damped by Grimme's formula. All the methods share these terms.", "rates": "Transition-state theory from the free reactants over each saddle, with Eckart's tunnelling. That is in series with their meeting, as hard spheres 5 Å across, and with the products' parting, by detailed balance with such a meeting (or for a single product, with its falling apart at kT/h). They're forward rates, in the limit of high pressure, with any complex in a steady state. An error of 10 kJ/mol changes one eightfold at 300 °C. The shared entropies' error can be tenfold too, and isn't in the spread."}, "known_errors": ["Against measurements on small molecules, ωB97M-V missed three of our five marks. Its reaction enthalpies are off by 7 kJ/mol on average (8%) in 27 cases with no transition metal, which passed, and by 20 (24%) in 14 with one, which missed. Its 16 rates of abstraction are off threefold on average, which passed. Its 12 other rates are off twentyfold, and their changes between like cases by 106%, which missed. The worst are its only two of transition metals: Ti(NMe2)4 with NH3 is ten million times too slow, for no known reason, and Fe(CO)4 with H2, which changes spin, 20,000 times too fast. Its 20 activation energies are off by 7 kJ/mol (42%), which missed. In that order CCSD(T), which lacks that Ti case, is off by 6%, 16%, elevenfold, eightfold and 21%. Four more cases have no calculated rate. Nearly all the rates are of silanes and germanes, and none is of Mo, W, Ru, Rh or Ir, nor of an exchange between centres, a silylation, an addition to an oxo or a transfer of O.", "In 47 random cases with a rate, most of them small, a separate search from other random starts gave one over ten times higher in 1 (2%), by 300,000 times, and over ten times lower in 2.", "DFT refines only the potential's lowest saddle for a stage, unless that fails. "], "molecules": {"Mo(CO)5": {"spin": "singlet", "charges_e": ["Mo +0.27"], "dipole_D": 2.78, "symmetry_number": 4}, "Si2H6": {"spin": "singlet", "reacting_bonds": ["Si–Si 2.33 Å, order 0.95"], "charges_e": ["Si +0.20"], "dipole_D": 0.0, "symmetry_number": 6}, "Mo(SiH3)2(CO)5": {"spin": "singlet", "reacting_bonds": ["Mo–Si 2.60 Å, order 0.63"], "charges_e": ["Mo +0.16"], "dipole_D": 1.6, "symmetry_number": 2}}, "the_parted_bond_in_the_product": "Si–Si 2.72 Å, order 0.35", "reaction_enthalpy_at_298_K_kJ_mol": {"ωB97M-V": -74.0, "PW6B95-D3(BJ)": -63.9, "PBE0-D3(BJ)": -66.1, "r²SCAN-D4": -53.2, "range": "20.8 kJ/mol, 32% of their mean size", "signs": "agree"}, "of_which_zero_point_kJ_mol": 11.1, "reaction_entropy_at_298_K_J_mol_K": -173.6, "ωB97M-V_reaction_free_energy_at_1_bar_kJ_mol": {"100 °C": -8.9, "200 °C": 8.6, "300 °C": 26.0, "400 °C": 43.2}, "paths": [{"whole_spin": "singlet", "tries": 128, "path": "The lowest found. A lower one may exist.", "stages": [{"repeated": "So it was repeated in ωB97X-V, which gave any structure and vibrations here. ", "saddle_between": "the reactants' complex and the product, by descents on the potential, whose saddle is like this one", "imaginary_mode_cm-1": "144i", "enthalpy_over_the_free_reactants_at_298_K_kJ_mol": {"ωB97M-V": -15.6, "PW6B95-D3(BJ)": -21.2, "PBE0-D3(BJ)": -19.5, "r²SCAN-D4": -13.2, "range": "8.0 kJ/mol, 46% of their mean size", "signs": "agree"}, "of_which_zero_point_kJ_mol": 4.1, "entropy_at_298_K_J_mol_K": -155.0, "parting": ["Si–Si 2.40 Å, order 0.86"], "forming": ["Mo–Si 3.18 Å, order 0.16", "Mo–Si 3.22 Å, order 0.15"], "charge_on_the_first_reactants_atoms_e": -0.03, "structure_Å": "Mo 0.00 0.00 0.00; C -1.63 -0.70 -0.83; O -2.59 -1.11 -1.32; C 0.31 -1.84 0.88; O 0.43 -2.88 1.34; C -0.37 1.81 -0.91; O -0.61 2.79 -1.44; C 0.99 -0.67 -1.68; O 1.45 -1.06 -2.64; C -1.19 0.59 1.58; O -1.91 0.89 2.41; Si 2.10 1.06 2.14; H 1.18 0.05 2.70; H 1.67 2.42 2.55; H 3.44 0.76 2.71; Si 2.98 1.22 -0.09; H 4.02 2.17 0.40; H 2.33 1.89 -1.24; H 3.66 -0.03 -0.50"}], "lowest_complexes_found": [{"what": "the reactants' complex", "enthalpy_over_the_free_reactants_at_298_K_kJ_mol": {"ωB97M-V": -86.8, "PW6B95-D3(BJ)": -82.4, "PBE0-D3(BJ)": -86.1, "r²SCAN-D4": -79.5, "range": "7.3 kJ/mol, 9% of their mean size", "signs": "agree"}, "entropy_at_298_K_J_mol_K": -151.3, "parting": ["Si–Si 2.32 Å, order 0.93"], "forming": ["Mo–Si 3.99 Å, order 0.00", "Mo–Si 2.77 Å, order 0.39"], "other_bonds_between_the_two": ["Mo–H 1.84 Å, order 0.34"], "charge_on_the_first_reactants_atoms_e": 0.02}]}], "rates": {"°C": [100, 200, 300, 400], "log10_rate_constant_cm3_per_molecule_and_s": {"ωB97M-V": [-12.4, -12.8, -13.0, -13.1], "PW6B95-D3(BJ)": [-11.6, -12.2, -12.5, -12.7], "PBE0-D3(BJ)": [-11.9, -12.4, -12.6, -12.8], "r²SCAN-D4": [-12.8, -13.1, -13.2, -13.3], "range": [1.2, 0.9, 0.7, 0.6]}, "ωB97M-V_log10_chance_per_collision": [-2.9, -3.3, -3.6, -3.7], "ωB97M-V_limited_at_300_°C_by": "a saddle", "ωB97M-V_tunnelling_factor_at_the_highest_saddle": [1.0, 1.0, 1.0, 1.0]}, "doubts": ["A single product has to lose its energy in collisions, so at a reactor's low pressure the rate can be far lower, or the product may fall apart in another way.", "Some of these results are doubtful; see the notes after them."], "notes_on_the_results": {"doubts": ["Its highest saddle lies below the free reactants in electronic energy, where transition-state theory overstates the rate. No barrier was sought on the way into the complex before it.", "In the product the parted bond is only 0.39 Å longer than it was, so some of it remains, as a bridge or as in a σ complex."]}, "run_times": ["search over shapes, conformers and spins, with the learned potential OrbMol-v2, 3 runs (8 to 19 atoms): 16 to 179 s each on 4 vCPUs (AMD EPYC, Intel Xeon).", "ωB97X-D3(BJ) relaxations and vibrations, and single points in four functionals, in PySCF (11 atoms): 1,636 s on 8 vCPUs (AMD EPYC).", "ωB97X-D3(BJ) relaxations and vibrations, and single points in four functionals, in PySCF (8 atoms): 60 s on 4 vCPUs (AMD EPYC).", "ωB97X-D3(BJ) relaxations and vibrations, and single points in four functionals, in PySCF (19 atoms): 2,959 s on 16 vCPUs (AMD EPYC).", "search for a reaction's path, with the learned potential OrbMol-v2, 2 runs (19 atoms): 678 to 693 s each on 16 vCPUs (AMD EPYC).", "ωB97X-D3(BJ) saddle search and vibrations, and single points in four functionals, in PySCF (19 atoms): 6,346 s on 16 vCPUs (AMD EPYC).", "ωB97X-V saddle search and vibrations, and single points in four functionals, in PySCF (19 atoms): 2,895 s on 32 vCPUs (AMD EPYC).", "ωB97X-D3(BJ) relaxation of a complex, its vibrations, and single points in four functionals, in PySCF (19 atoms): 3,569 s on 16 vCPUs (AMD EPYC)."]}